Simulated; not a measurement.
{"material": "amorphous Al₅₂Si₂₇Mg₁₃Ti₈ oxide", "family": "silicate, aluminate and oxynitride glasses", "design": {"Al": 52, "Mg": 13, "Sr": 0, "La": 0, "Y": 0, "Sc": 0, "Ta": 0, "Ti": 8, "nitrogen": 0}, "nominal_atomic_percent": {"Al": 19.92, "Si": 10.35, "Mg": 4.98, "Ti": 3.06, "O": 61.69}, "method": "One small cell of this glass, which a learned potential quenched from the melt. r²SCAN in the DFT code relaxed the atoms without spin, in a cell whose volume the potential had set, and HSE06 was run on the result. A gap lies between a cell's highest filled and lowest empty levels at Γ, so tail and defect states count. The formation energy is from the elements' crystals and O₂ and N₂ molecules, with no correction. The quench is many orders of magnitude faster than any real melt's, and the glass has no hydrogen or pores, so a deposited film may be denser or lighter. This composition may crystallise or unmix when it is really melted.", "check_against_measurements": "None of these values has been checked against measurements.", "atoms_in_the_cell": {"Al": 16, "Mg": 4, "O": 50, "Si": 8, "Ti": 3}, "shows_crystalline_order": false, "formation_energy_ev_per_atom": -3.06, "r2scan_gap_ev": 3.392, "hse06_gap_ev": 4.732, "relaxation": {"converged": true, "steps": 6, "energy_change_ev": -0.118, "largest_force_left_ev_per_angstrom": 0.045}, "structure_from_the_learned_potential": {"cubic_cell_side_angstrom": 10.076, "positions_angstrom": {"Al": [[2.38, 0.207, 0.417], [3.294, 8.458, 2.306], [9.531, 9.42, 0.82], [8.42, 4.911, 1.923], [9.053, 1.889, 7.422], [9.288, 8.834, 7.988], [1.878, 1.845, 8.12], [4.593, 7.871, 9.549], [4.674, 3.47, 7.35], [6.477, 2.016, 9.355], [5.41, 8.535, 4.478], [5.768, 1.483, 4.918], [3.742, 3.151, 0.226], [2.795, 0.608, 3.793], [4.256, 6.806, 6.927], [5.884, 5.282, 5.298]], "Mg": [[0.605, 3.656, 3.508], [8.417, 9.199, 3.357], [7.59, 6.974, 9.255], [3.301, 5.977, 3.941]], "O": [[3.428, 6.674, 8.831], [0.725, 8.538, 7.214], [8.828, 8.42, 9.66], [2.604, 0.275, 7.791], [10.011, 5.523, 2.507], [5.579, 2.501, 6.276], [4.893, 4.471, 4.103], [6.796, 2.107, 0.955], [4.037, 9.294, 3.724], [9.752, 8.169, 2.12], [8.602, 0.466, 1.876], [0.589, 1.495, 6.609], [1.22, 1.767, 3.995], [2.83, 3.231, 7.281], [8.486, 2.796, 6.025], [6.001, 9.836, 5.583], [1.283, 6.727, 0.501], [8.494, 5.235, 0.15], [2.341, 0.015, 2.19], [0.747, 0.011, 9.994], [0.353, 2.827, 8.513], [3.591, 8.884, 0.495], [4.061, 1.881, 4.129], [3.299, 8.181, 6.458], [6.1, 0.417, 8.711], [8.699, 3.21, 2.43], [1.906, 9.892, 5.238], [2.506, 4.148, 3.499], [5.383, 7.957, 7.982], [5.144, 5.144, 6.957], [2.768, 4.561, 0.113], [9.317, 10.046, 4.777], [1.126, 5.403, 8.309], [4.296, 3.049, 1.84], [0.212, 4.528, 5.401], [7.58, 5.11, 5.033], [7.951, 2.767, 8.669], [6.038, 7.403, 0.455], [8.7, 5.065, 7.407], [6.633, 8.273, 3.129], [5.053, 3.091, 9.06], [6.984, 5.785, 2.319], [2.804, 5.744, 5.967], [7.834, 7.933, 7.422], [2.718, 1.806, 9.808], [4.489, 7.019, 2.474], [8.451, 0.268, 7.581], [2.032, 7.254, 2.922], [6.873, 1.524, 3.566], [5.236, 6.96, 5.248]], "Si": [[7.723, 1.853, 2.221], [8.682, 4.372, 5.908], [2.164, 5.858, 9.519], [0.705, 6.892, 2.035], [3.935, 3.383, 3.35], [2.14, 9.186, 6.785], [0.526, 0.798, 5.124], [6.082, 7.078, 2.088]], "Ti": [[9.188, 4.187, 8.894], [1.662, 4.645, 6.668], [6.627, 9.379, 7.397]]}}, "structure_relaxed_by_dft": {"cubic_cell_side_angstrom": 10.076, "positions_angstrom": {"Al": [[2.371, 0.222, 0.424], [3.308, 8.475, 2.296], [9.54, 9.421, 0.81], [8.435, 4.912, 1.923], [9.053, 1.852, 7.4], [9.292, 8.813, 7.982], [1.868, 1.844, 8.104], [4.611, 7.904, 9.547], [4.654, 3.461, 7.353], [6.439, 2.008, 9.371], [5.425, 8.534, 4.48], [5.767, 1.497, 4.923], [3.711, 3.168, 0.235], [2.791, 0.605, 3.805], [4.268, 6.817, 6.938], [5.885, 5.264, 5.304]], "Mg": [[0.612, 3.65, 3.497], [8.446, 9.193, 3.366], [7.612, 6.969, 9.243], [3.32, 5.983, 3.913]], "O": [[3.445, 6.696, 8.853], [0.742, 8.546, 7.237], [8.839, 8.411, 9.66], [2.631, 0.288, 7.764], [10.031, 5.526, 2.497], [5.59, 2.511, 6.289], [4.897, 4.464, 4.094], [6.806, 2.12, 0.963], [4.047, 9.288, 3.728], [9.759, 8.169, 2.118], [8.611, 0.468, 1.885], [0.577, 1.454, 6.615], [1.199, 1.764, 3.99], [2.813, 3.255, 7.276], [8.462, 2.784, 6.038], [6.013, 9.839, 5.58], [1.281, 6.762, 0.485], [8.507, 5.205, 0.143], [2.338, 0.015, 2.199], [0.75, 0.011, 9.98], [0.323, 2.815, 8.505], [3.598, 8.9, 0.498], [4.048, 1.887, 4.149], [3.293, 8.17, 6.443], [6.075, 0.418, 8.703], [8.717, 3.21, 2.436], [1.894, 9.887, 5.228], [2.504, 4.16, 3.491], [5.388, 7.969, 7.974], [5.144, 5.141, 6.965], [2.745, 4.589, 0.151], [9.306, 10.056, 4.787], [1.173, 5.433, 8.287], [4.272, 3.027, 1.847], [0.199, 4.51, 5.405], [7.589, 5.107, 5.054], [7.912, 2.73, 8.651], [6.063, 7.417, 0.45], [8.683, 5.048, 7.435], [6.649, 8.271, 3.134], [5.028, 3.091, 9.07], [7.001, 5.795, 2.306], [2.809, 5.727, 5.965], [7.828, 7.925, 7.423], [2.696, 1.823, 9.802], [4.502, 7.018, 2.456], [8.429, 0.241, 7.598], [2.045, 7.262, 2.909], [6.881, 1.553, 3.578], [5.225, 6.946, 5.237]], "Si": [[7.732, 1.846, 2.23], [8.687, 4.354, 5.924], [2.176, 5.884, 9.52], [0.719, 6.903, 2.029], [3.923, 3.378, 3.358], [2.144, 9.188, 6.773], [0.523, 0.794, 5.117], [6.092, 7.085, 2.08]], "Ti": [[9.123, 4.111, 8.897], [1.653, 4.668, 6.665], [6.635, 9.398, 7.397]]}}, "run_times": ["a learned potential's quench at 7 K/ps in LAMMPS, 4 melts to a run, 4 runs (399 to 402 atoms): 3,214 to 5,172 s each on 4 vCPUs (AMD EPYC, Intel Xeon).", "a learned potential's quench of 6 small cells in LAMMPS (81 atoms): 313 s on 4 vCPUs (AMD EPYC).", "r²SCAN relaxation, 6 runs (78 to 81 atoms): 20 to 57 s each on 16 vCPUs (AMD EPYC, Intel Xeon).", "r²SCAN single point, 6 runs (78 to 81 atoms): 7 to 11 s each on 16 vCPUs (AMD EPYC).", "HSE06 single point, 6 runs (78 to 81 atoms): 13 to 31 s each on 16 vCPUs (AMD EPYC, Intel Xeon)."]}